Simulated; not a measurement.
{"subject": "Diffusion of As in place of Si, with one Si vacancy, along the (101) twin boundary of TiSi2 (C54)", "series": ["Vacancies, alone or with a guest, diffusing along the (101) twin boundary of TiSi2 (C54), in which the moving element changes", "Diffusion of As in place of Si, with one Si vacancy, along grain boundaries of TiSi2 (C54), in which the boundary changes"], "method": "Plane-wave PAW r²SCAN, at a cutoff of 390 eV, with no spin–orbit coupling, zero-point energy, tunnelling or entropy. The periodic cell has 168 sites and one defect, 9.6 Å from its images. Its size is fixed, as are the atoms at its second boundary, 14.5 Å away. The perfect crystal's cell has 96 sites, and meshes that are about as dense. A learned potential proposed the defect's forms and the hops between them, some of several atoms at once, within about 4.5 Å of the boundary. An optimiser of ours then relaxed on r²SCAN's forces the forms that might be lowest, and the forms and saddles of the lowest routes, aiming at 0.03 eV/Å, on 6 k-points and with a Gaussian smearing of 0.25 eV. Those runs had no spin. It passed by those of the host's hops that the potential, corrected by the case's DFT results, put about 0.3 eV or more under their route's top. Hops in which atoms pass from site to site in a ring round the cell, or that take an antisite about half its width from the rest of the defect, were left out. Each relaxed hop was traced from end to end, in steps that move no atom by more than about 1 Å, so a short one may have no points but its ends and its top. No frequencies were calculated. Each energy is a single point on 24 k-points, with a search for lower electronic states, extrapolated from a smearing of 0.15 eV. There the program solves a few k-points and interpolates to the rest, and the search's trials take a coarser mesh. The other methods are such single points on r²SCAN's deciding structures, on 24 k-points, scaled to their own volume of TiSi2: PBEsol (330 eV, lengths × 0.996) and RPBE (330 eV, lengths × 1.0114). Lengths, charges and moments are r²SCAN's. A route is a chain of hops that carries As on without end, at least partly along the named direction, and its migration barrier is its highest point over that defect's lowest form. A guest and its vacancy or extra atom travel together, within about half the cell's width, so routes on which they part are left out. Of the host's atoms only Si was sent from site to site, so forms and routes with antisites weren't sought, though any that turned up count. They could raise or lower the barrier. Each migration barrier counts from the lowest state in its own cell, so where the boundary binds the mover it can have a higher one than the crystal and still carry more.", "known_errors": "In random cases without a gap, a second search, twice as hard and on another potential, changed the easiest direction's value by 0.03 eV on average (2% of the mean value), and by over 0.1 eV in 4 of 32, and the other direction's by 0.02 eV on average (1% of the mean value), and by over 0.1 eV in 3 of 32. In tests, mostly of metals' grain boundaries, a new search in a cell of about twice the area changed the easiest direction's value by 0.15 eV on average (8% of the mean value), and by over 0.1 eV in 7 of 12, and the other direction's by 0.13 eV on average (6% of the mean value), and by over 0.1 eV in 3 of 11. One ordered boundary or interface at 0 K isn't a real one, which is more disordered and has many routes. ", "lab_check": "Too few measurements could be compared to pass or fail our migration barriers in conducting compounds. The mean error of r²SCAN was 1.56 eV for 3 loosely measured activation energies of guests in films of TiN (205% of their size, with all of ours too high). Such measurements disagree widely, and a film may have open gaps between its grains.", "clean_boundary": {"method": "r²SCAN", "crystal": "C54", "disorientation_deg": 58.59, "energy_J_m2": 0.306, "excess_volume_A": -0.12, "work_of_separation_J_m2": 3.55, "roomiest_hole_radius_A": 1.76, "roomiest_hole_radius_in_the_bulk_A": 1.74, "repeat_in_coincidence_cells": 1, "found_by": "A search of 928 trials on interatomic potentials, ranked by the learned PET-MAD, varied the grains' slide, the boundary's number of atoms and its repeat, at the crystal's composition. r²SCAN relaxed the lowest candidates, and this is the lowest of those that ended soundly, or the simplest that ties with it."}, "in_the_perfect_crystal": [{"defect": "As in place of Si, with one Si vacancy", "searched": {"PET-MAD": {"starts": 48, "forms": 20, "paths": 64}, "r²SCAN": {"forms": 6, "paths": 5, "further_tops_looked_at": 2}}, "forms": [{"form": "A", "As": {"neighbours_A": {"Ti": [2.53, 2.56, 2.64, 2.77, 2.8], "Si": [2.6, 2.69, 2.81, 2.91, 3.15, 3.17, 3.22, 3.28]}, "next_atom_beyond_those_A": 4.15, "Voronoi_volume_A3": 15.9, "from_the_nearest_Si_site_A": 0.07, "Bader_charge_e": -0.97}, "emptiest_Si_site_before_it_was_emptied": {"neighbours_A": {"Si": [2.52, 2.52, 2.67, 2.79, 2.79, 3.19, 3.19, 3.19, 3.19], "Ti": [2.55, 2.55, 2.74, 2.74, 2.78]}, "next_atom_beyond_those_A": 4.18, "Voronoi_volume_A3": 13.9}, "nearest_atom_to_that_site_now_A": 2.46, "As_to_that_A": 2.46, "over_the_lowest_form_eV": {"r²SCAN": 0.0}}, {"form": "B", "As": {"neighbours_A": {"Ti": [2.51, 2.55, 2.69, 2.72, 2.84], "Si": [2.53, 2.66, 2.79, 2.93, 3.13]}, "next_atom_beyond_those_A": 3.23, "Voronoi_volume_A3": 15.5, "from_the_nearest_Si_site_A": 0.14, "Bader_charge_e": -1.02}, "emptiest_Si_site_before_it_was_emptied": {"neighbours_A": {"Si": [2.52, 2.52, 2.67, 2.79, 2.79, 3.19, 3.19, 3.19, 3.19], "Ti": [2.55, 2.55, 2.74, 2.74, 2.78]}, "next_atom_beyond_those_A": 4.18, "Voronoi_volume_A3": 13.9}, "nearest_atom_to_that_site_now_A": 2.52, "As_to_that_A": 2.65, "over_the_lowest_form_eV": {"r²SCAN": 0.04}}, {"form": "C", "As": {"neighbours_A": {"Ti": [2.54, 2.54, 2.7, 2.73, 2.78], "Si": [2.59, 2.6, 2.76, 2.88, 2.89, 3.2, 3.22, 3.22, 3.23]}, "next_atom_beyond_those_A": 4.17, "Voronoi_volume_A3": 14.5, "from_the_nearest_Si_site_A": 0.02, "Bader_charge_e": -0.95}, "emptiest_Si_site_before_it_was_emptied": {"neighbours_A": {"Si": [2.52, 2.52, 2.67, 2.79, 2.79, 3.19, 3.19, 3.19, 3.19], "Ti": [2.55, 2.55, 2.74, 2.74, 2.78]}, "next_atom_beyond_those_A": 4.18, "Voronoi_volume_A3": 13.9}, "nearest_atom_to_that_site_now_A": 2.52, "As_to_that_A": 4.74, "over_the_lowest_form_eV": {"r²SCAN": 0.33}}, {"form": "D", "As": {"neighbours_A": {"Ti": [2.53, 2.53, 2.69, 2.7, 2.77], "Si": [2.61, 2.61, 2.73, 2.88, 2.88, 3.22, 3.22, 3.22, 3.22]}, "next_atom_beyond_those_A": 4.18, "Voronoi_volume_A3": 14.4, "from_the_nearest_Si_site_A": 0.01, "Bader_charge_e": -0.96}, "emptiest_Si_site_before_it_was_emptied": {"neighbours_A": {"Si": [2.52, 2.52, 2.67, 2.79, 2.79, 3.19, 3.19, 3.19, 3.19], "Ti": [2.55, 2.55, 2.74, 2.74, 2.78]}, "next_atom_beyond_those_A": 4.18, "Voronoi_volume_A3": 13.9}, "nearest_atom_to_that_site_now_A": 2.51, "As_to_that_A": 5.47, "over_the_lowest_form_eV": {"r²SCAN": 0.33}}], "main_hops": [{"hop": 1, "between_forms": ["B", "B"], "atoms_that_move_A": [["As", 2.52]], "As_at_the_top": {"neighbours_A": {"Si": [2.38, 2.51], "Ti": [2.53, 2.53, 2.56, 2.67]}, "next_atom_beyond_those_A": 3.24, "Voronoi_volume_A3": 17.1, "Bader_charge_e": -1.18}, "top_over_its_two_ends_eV": {"r²SCAN": [0.37, 0.37]}, "top_over_the_lowest_form_eV": {"r²SCAN": 0.41}}, {"hop": 2, "between_forms": ["one that isn't listed", "C"], "atoms_that_move_A": [["Si", 2.59]], "Si_at_the_top": {"neighbours_A": {"Si": [2.3, 2.4], "Ti": [2.5, 2.52, 2.55, 2.71]}, "next_atom_beyond_those_A": 3.16, "Voronoi_volume_A3": 16.7, "Bader_charge_e": -0.75}, "top_over_the_lowest_form_eV": {"r²SCAN": 0.62}}, {"hop": 3, "between_forms": ["D", "C"], "atoms_that_move_A": [["Si", 2.62]], "Si_at_the_top": {"neighbours_A": {"Si": [2.29, 2.4], "Ti": [2.5, 2.52, 2.55, 2.73]}, "next_atom_beyond_those_A": 3.14, "Voronoi_volume_A3": 16.7, "Bader_charge_e": -0.72}, "top_over_its_two_ends_eV": {"r²SCAN": [0.36, 0.37]}, "top_over_the_lowest_form_eV": {"r²SCAN": 0.7}}], "lowest_route_in_any_direction": {"hops_in_a_repeat": 18, "repeat_A": 4.78, "highest_hop": 3, "migration_barrier_eV": {"r²SCAN": 0.7, "PBEsol": 0.78, "RPBE": 0.7}}}], "at_the_boundary": [{"defect": "As in place of Si, with one Si vacancy", "searched": {"PET-MAD": {"starts": 156, "forms": 133, "paths": 332}, "r²SCAN": {"forms": 38, "paths": 28, "further_tops_looked_at": 13}}, "forms": [{"form": "A", "As": {"height_A": 1.86, "neighbours_A": {"Ti": [2.5, 2.54, 2.65, 2.7, 2.87], "Si": [2.51, 2.73, 2.81, 2.95]}, "next_atom_beyond_those_A": 3.2, "Voronoi_volume_A3": 15.7, "from_the_nearest_Si_site_A": 0.21, "Bader_charge_e": -1.05}, "emptiest_Si_site_before_it_was_emptied": {"height_A": 0.0, "neighbours_A": {"Ti": [2.55, 2.55, 2.62, 2.62, 2.71], "Si": [2.57, 2.57, 2.64, 2.64, 2.87, 3.04]}, "next_atom_beyond_those_A": 3.32, "Voronoi_volume_A3": 13.6}, "nearest_atom_to_that_site_now_A": 2.44, "As_to_that_A": 2.44, "over_the_lowest_form_eV": {"r²SCAN": 0.0}}, {"form": "B", "As": {"height_A": 1.99, "neighbours_A": {"Ti": [2.53, 2.58, 2.61, 2.75, 2.81], "Si": [2.6, 2.64, 2.7, 2.92, 3.1]}, "next_atom_beyond_those_A": 3.21, "Voronoi_volume_A3": 15.7, "from_the_nearest_Si_site_A": 0.08, "Bader_charge_e": -0.97}, "emptiest_Si_site_before_it_was_emptied": {"height_A": 0.0, "neighbours_A": {"Si": [2.5, 2.5, 2.73, 2.73, 2.87, 3.04, 3.11, 3.11], "Ti": [2.52, 2.53, 2.66, 2.72, 2.72]}, "next_atom_beyond_those_A": 3.36, "Voronoi_volume_A3": 13.6}, "nearest_atom_to_that_site_now_A": 2.43, "As_to_that_A": 2.43, "over_the_lowest_form_eV": {"r²SCAN": 0.9}}, {"form": "C", "As": {"height_A": 0.09, "neighbours_A": {"Ti": [2.52, 2.56, 2.61, 2.7, 2.76], "Si": [2.61, 2.74, 2.84, 2.9, 2.91, 3.08]}, "next_atom_beyond_those_A": 3.22, "Voronoi_volume_A3": 15.5, "from_the_nearest_Si_site_A": 0.12, "Bader_charge_e": -0.98}, "emptiest_Si_site_before_it_was_emptied": {"height_A": 2.04, "neighbours_A": {"Si": [2.5, 2.53, 2.64, 2.64, 2.79], "Ti": [2.55, 2.56, 2.71, 2.73, 2.79]}, "next_atom_beyond_those_A": 3.17, "Voronoi_volume_A3": 13.7}, "nearest_atom_to_that_site_now_A": 2.39, "As_to_that_A": 2.39, "over_the_lowest_form_eV": {"r²SCAN": 0.9}}, {"form": "D", "As": {"height_A": 4.12, "neighbours_A": {"Ti": [2.55, 2.59, 2.62, 2.81, 2.82], "Si": [2.65, 2.67, 2.79, 2.93, 3.1, 3.11, 3.23, 3.32]}, "next_atom_beyond_those_A": 4.1, "Voronoi_volume_A3": 16.1, "from_the_nearest_Si_site_A": 0.11, "Bader_charge_e": -0.94}, "emptiest_Si_site_before_it_was_emptied": {"height_A": 4.1, "neighbours_A": {"Si": [2.51, 2.51, 2.66, 2.79, 2.8, 3.17, 3.18, 3.2, 3.22], "Ti": [2.55, 2.57, 2.72, 2.76, 2.79]}, "next_atom_beyond_those_A": 4.16, "Voronoi_volume_A3": 14.0}, "nearest_atom_to_that_site_now_A": 2.4, "As_to_that_A": 2.4, "over_the_lowest_form_eV": {"r²SCAN": 1.2}}, {"form": "E", "As": {"height_A": 4.07, "neighbours_A": {"Ti": [2.54, 2.59, 2.67, 2.76, 2.82], "Si": [2.65, 2.65, 2.79, 2.94, 3.13, 3.16, 3.19, 3.27]}, "next_atom_beyond_those_A": 4.12, "Voronoi_volume_A3": 16.2, "from_the_nearest_Si_site_A": 0.11, "Bader_charge_e": -0.95}, "emptiest_Si_site_before_it_was_emptied": {"height_A": 4.1, "neighbours_A": {"Si": [2.51, 2.51, 2.66, 2.79, 2.8, 3.17, 3.18, 3.2, 3.22], "Ti": [2.55, 2.57, 2.72, 2.76, 2.79]}, "next_atom_beyond_those_A": 4.16, "Voronoi_volume_A3": 14.0}, "nearest_atom_to_that_site_now_A": 2.41, "As_to_that_A": 2.41, "over_the_lowest_form_eV": {"r²SCAN": 1.21}}, {"form": "F", "As": {"height_A": 2.02, "neighbours_A": {"Ti": [2.54, 2.57, 2.67, 2.73, 2.77], "Si": [2.57, 2.63, 2.76, 2.76, 2.88]}, "next_atom_beyond_those_A": 3.18, "Voronoi_volume_A3": 14.4, "from_the_nearest_Si_site_A": 0.03, "Bader_charge_e": -0.94}, "emptiest_Si_site_before_it_was_emptied": {"height_A": 0.0, "neighbours_A": {"Si": [2.5, 2.5, 2.73, 2.73, 2.87, 3.04, 3.11, 3.11], "Ti": [2.52, 2.53, 2.66, 2.72, 2.72]}, "next_atom_beyond_those_A": 3.36, "Voronoi_volume_A3": 13.6}, "nearest_atom_to_that_site_now_A": 2.47, "As_to_that_A": 4.62, "over_the_lowest_form_eV": {"r²SCAN": 1.25}}, {"form": "G", "As": {"height_A": 2.01, "neighbours_A": {"Ti": [2.53, 2.56, 2.67, 2.73, 2.79], "Si": [2.63, 2.63, 2.71, 2.75, 2.89, 3.17]}, "next_atom_beyond_those_A": 3.22, "Voronoi_volume_A3": 14.4, "from_the_nearest_Si_site_A": 0.04, "Bader_charge_e": -0.94}, "emptiest_Si_site_before_it_was_emptied": {"height_A": 2.07, "neighbours_A": {"Si": [2.51, 2.51, 2.64, 2.73, 2.78, 3.11, 3.18, 3.18, 3.2], "Ti": [2.53, 2.53, 2.71, 2.72, 2.8]}, "next_atom_beyond_those_A": 4.14, "Voronoi_volume_A3": 13.7}, "nearest_atom_to_that_site_now_A": 2.5, "As_to_that_A": 4.85, "over_the_lowest_form_eV": {"r²SCAN": 1.72}}], "main_hops": [{"hop": 1, "between_forms": ["C", "B"], "atoms_that_move_A": [["As", 2.32]], "As_at_the_top": {"height_A": 1.26, "neighbours_A": {"Ti": [2.41, 2.45], "Si": [2.51, 2.62, 2.73]}, "next_atom_beyond_those_A": 3.01, "Voronoi_volume_A3": 17.5, "Bader_charge_e": -0.77}, "top_over_its_two_ends_eV": {"r²SCAN": [0.77, 0.77]}, "top_over_the_lowest_form_eV": {"r²SCAN": 1.67}}, {"hop": 2, "between_forms": ["F", "one that isn't listed"], "atoms_that_move_A": [["Si", 2.48]], "Si_at_the_top": {"height_A": 0.87, "neighbours_A": {"Si": [2.31, 2.42], "Ti": [2.47, 2.51, 2.53, 2.68]}, "next_atom_beyond_those_A": 3.19, "Voronoi_volume_A3": 16.4, "Bader_charge_e": -0.73}, "top_over_the_lowest_form_eV": {"r²SCAN": 1.81}}, {"hop": 3, "between_forms": ["one that isn't listed", "one that isn't listed"], "atoms_that_move_A": [["Si", 2.53]], "Si_at_the_top": {"height_A": 0.83, "neighbours_A": {"Si": [2.31, 2.44], "Ti": [2.47, 2.51, 2.54, 2.65]}, "next_atom_beyond_those_A": 3.17, "Voronoi_volume_A3": 16.3, "Bader_charge_e": -0.73}, "top_over_the_lowest_form_eV": {"r²SCAN": 1.83}}, {"hop": 4, "between_forms": ["A", "G"], "atoms_that_move_A": [["Si", 2.61], ["Si", 2.56]], "Si_at_the_top": {"height_A": 2.08, "neighbours_A": {"Si": [2.4, 2.43, 2.76, 2.81], "Ti": [2.52, 2.52, 2.79, 2.84]}, "next_atom_beyond_those_A": 3.04, "Voronoi_volume_A3": 16.0, "Bader_charge_e": -0.49}, "top_over_its_two_ends_eV": {"r²SCAN": [1.83, 0.12]}, "top_over_the_lowest_form_eV": {"r²SCAN": 1.83}}, {"hop": 5, "between_forms": ["G", "F"], "atoms_that_move_A": [["Si", 2.52]], "Si_at_the_top": {"height_A": 0.8, "neighbours_A": {"Si": [2.31, 2.45], "Ti": [2.47, 2.51, 2.54, 2.64]}, "next_atom_beyond_those_A": 3.11, "Voronoi_volume_A3": 16.2, "Bader_charge_e": -0.71}, "top_over_its_two_ends_eV": {"r²SCAN": [0.19, 0.66]}, "top_over_the_lowest_form_eV": {"r²SCAN": 1.91}}, {"hop": 6, "between_forms": ["one that isn't listed", "one that isn't listed"], "atoms_that_move_A": [["Si", 2.53]], "Si_at_the_top": {"height_A": 2.64, "neighbours_A": {"Si": [2.42, 2.56], "Ti": [2.43, 2.52]}, "next_atom_beyond_those_A": 2.82, "Voronoi_volume_A3": 17.0, "Bader_charge_e": -0.45}, "top_over_the_lowest_form_eV": {"r²SCAN": 1.92}}, {"hop": 7, "between_forms": ["one that isn't listed", "one that isn't listed"], "atoms_that_move_A": [["Si", 2.59]], "Si_at_the_top": {"height_A": 3.22, "neighbours_A": {"Si": [2.31, 2.42], "Ti": [2.52, 2.52, 2.59, 2.69]}, "next_atom_beyond_those_A": 3.19, "Voronoi_volume_A3": 16.7, "Bader_charge_e": -0.66}, "top_over_the_lowest_form_eV": {"r²SCAN": 1.94}}, {"hop": 8, "between_forms": ["D", "E"], "atoms_that_move_A": [["As", 2.3]], "As_at_the_top": {"height_A": 4.14, "neighbours_A": {"Ti": [2.43, 2.47], "Si": [2.63, 2.69, 2.79, 2.81]}, "next_atom_beyond_those_A": 3.2, "Voronoi_volume_A3": 18.1, "Bader_charge_e": -0.72}, "top_over_its_two_ends_eV": {"r²SCAN": [0.78, 0.77]}, "top_over_the_lowest_form_eV": {"r²SCAN": 1.98}}], "lowest_route_along_[010]": {"hops_in_a_repeat": 53, "repeat_A": {"[010]": 8.23, "[-101]": 0.0}, "highest_hop": 8, "migration_barrier_eV": {"r²SCAN": 1.98, "PBEsol": 1.91, "RPBE": 1.76}}, "lowest_route_along_[-101]": {"hops_in_a_repeat": 36, "repeat_A": {"[010]": 0.0, "[-101]": 4.89}, "highest_hop": 5, "migration_barrier_eV": {"r²SCAN": 1.91, "PBEsol": 1.87, "RPBE": 1.71}}}], "result": {"in the perfect crystal": {"migration_barrier_eV": {"r²SCAN": 0.7, "PBEsol": 0.78, "RPBE": 0.7}}, "along [010]": {"migration_barrier_eV": {"r²SCAN": 1.98, "PBEsol": 1.91, "RPBE": 1.76}}, "along [-101]": {"migration_barrier_eV": {"r²SCAN": 1.91, "PBEsol": 1.87, "RPBE": 1.71}}, "segregation_energy_eV_negative_if_bound": {"r²SCAN": -1.27, "PBEsol": -1.23, "RPBE": -1.12}, "easiest_top_over_the_lowest_state_in_the_perfect_crystal_eV": {"r²SCAN": 0.64, "PBEsol": 0.64, "RPBE": 0.59}, "easiest_direction_less_the_perfect_crystal_eV": {"r²SCAN": 1.21, "PBEsol": 1.09, "RPBE": 1.02}, "agreement": "The methods agree on the sign. In r²SCAN, PBEsol and RPBE the migration barrier is higher along the boundary. They span 0.19 eV, or 16% of the largest.", "with_the_segregation_energy_counted": {"about": "That difference plus the segregation energy is the change in the activation energy of the flux that this defect carries, while it's dilute and in equilibrium with the perfect crystal. A strongly bound one soon fills its sites, and then gains less. Another defect may carry more.", "easiest_direction_less_the_perfect_crystal_eV": {"r²SCAN": -0.06, "PBEsol": -0.13, "RPBE": -0.11}, "agreement": "The methods agree on the sign. In r²SCAN, PBEsol and RPBE that flux has a lower activation energy along the boundary. They span 0.07 eV, or 54% of the largest."}, "log10_rates": {"about": "The common logarithm of (kT/h) exp(−E/kT), per second, with that migration barrier as E. The prefactor is assumed, and entropies and correlation are left out, so it may be off by a few powers of ten. It's for a defect that is already there.", "at_100_C": {"easiest direction": {"r²SCAN": -12.9, "PBEsol": -12.4, "RPBE": -10.2, "spread": 2.7}, "perfect crystal": {"r²SCAN": 3.4, "PBEsol": 2.4, "RPBE": 3.4, "spread": 1.0}}, "at_400_C": {"easiest direction": {"r²SCAN": -1.2, "PBEsol": -0.9, "RPBE": 0.3, "spread": 1.5}, "perfect crystal": {"r²SCAN": 7.9, "PBEsol": 7.3, "RPBE": 7.9, "spread": 0.6}}}}, "structures": {"of": "As in place of Si, with one Si vacancy, at the boundary, relaxed in r²SCAN", "cell_A": [[8.228, 4.885, 0.0], [-8.228, 4.885, 0.0], [0.0, 0.0, 28.9399]], "boundary_at_z_A": 14.47, "symbols": "Ti Ti Ti Ti Ti Ti Ti Ti Ti Ti Ti Ti Si Si Si Si Si Si Si Si Ti Ti Ti Ti Ti Ti Ti Ti Ti Ti Ti Ti Ti Ti Ti Ti Ti Ti Ti Ti Ti Ti Ti Ti Ti Ti Ti Ti Ti Ti Ti Ti Ti Ti Ti Ti Ti Ti Ti Ti Ti Ti Ti Ti Si Si Si Si Si Si Si Si Si Si Si Si Si Si Si Si Si Si Si Si Si Si Si Si Si Si Si Si Si Si Si Si Si Si Si Si Si Si Si Si Si Si Si Si Si Si Si Si Si Si Si Si Si Si Si Si Si Si Si Si Si Si Si Si Si Si Si Si Si Si Si Si Si Si Si Si Si Si Si Si Si Si Si Si Si Si Si Si Si Si Si Si Si Si Si Si Si Si Si Si Si Si As", "lowest_form_A": [[5.16, 2.87, 0.0], [7.18, 0.42, 0.0], [1.04, 1.7, 1.98], [3.08, 4.14, 1.98], [1.04, 1.7, 26.96], [3.08, 4.14, 26.96], [5.16, 7.75, 0.0], [7.18, 5.31, 0.0], [1.04, 6.58, 1.98], [3.08, 9.02, 1.98], [1.04, 6.58, 26.96], [3.08, 9.02, 26.96], [2.46, 2.66, 0.0], [7.82, 2.87, 0.0], [4.52, 0.43, 0.0], [1.66, 0.22, 0.0], [2.46, 7.55, 0.0], [7.82, 7.75, 0.0], [4.52, 5.31, 0.0], [1.66, 5.1, 0.0], [5.14, 0.54, 4.13], [7.2, 2.98, 4.13], [3.08, 1.8, 6.18], [1.03, 4.24, 6.18], [5.14, 3.09, 8.29], [7.2, 0.64, 8.29], [3.08, 4.36, 10.34], [1.03, 1.9, 10.34], [7.2, 3.18, 12.5], [5.14, 0.76, 12.46], [3.09, 2.0, 14.47], [1.1, 4.47, 14.47], [7.2, 3.19, 16.44], [5.15, 0.76, 16.47], [3.09, 4.35, 18.6], [1.03, 1.91, 18.6], [5.15, 3.09, 20.64], [7.2, 0.65, 20.65], [1.03, 4.24, 22.76], [3.09, 1.8, 22.76], [5.15, 0.54, 24.81], [7.2, 2.98, 24.81], [5.14, 5.42, 4.13], [7.2, 7.86, 4.13], [3.08, 6.69, 6.18], [1.03, 9.13, 6.18], [5.14, 7.97, 8.3], [7.2, 5.53, 8.3], [3.09, 9.24, 10.35], [1.0, 6.77, 10.38], [7.19, 8.08, 12.49], [5.16, 5.64, 12.51], [3.07, 6.89, 14.47], [1.05, 9.36, 14.47], [7.19, 8.08, 16.44], [5.15, 5.64, 16.43], [3.1, 9.24, 18.6], [1.02, 6.78, 18.58], [5.15, 7.97, 20.64], [7.2, 5.53, 20.64], [1.03, 9.13, 22.76], [3.09, 6.69, 22.76], [5.15, 5.42, 24.81], [7.2, 7.86, 24.81], [0.29, 4.14, 2.04], [3.82, 1.69, 2.04], [5.87, 4.15, 2.07], [6.47, 1.7, 2.07], [1.76, 2.95, 4.1], [2.35, 0.51, 4.1], [4.42, 2.98, 4.13], [7.92, 0.54, 4.13], [0.31, 1.8, 6.2], [3.8, 4.25, 6.2], [6.47, 4.26, 6.21], [5.86, 1.82, 6.21], [2.36, 3.08, 8.26], [1.75, 0.63, 8.26], [7.92, 3.08, 8.28], [4.42, 0.65, 8.27], [0.31, 4.32, 10.31], [3.8, 1.91, 10.35], [6.42, 1.96, 10.34], [5.87, 4.39, 10.38], [2.35, 0.73, 12.41], [1.79, 3.16, 12.41], [4.42, 3.2, 12.44], [5.74, 2.24, 14.49], [0.38, 2.06, 14.47], [3.74, 4.45, 14.48], [6.56, 4.67, 14.46], [4.42, 3.19, 16.51], [2.36, 0.74, 16.54], [1.76, 3.18, 16.54], [6.48, 1.92, 18.56], [5.88, 4.38, 18.56], [3.82, 1.91, 18.6], [0.31, 4.35, 18.58], [7.92, 3.09, 20.66], [4.43, 0.65, 20.67], [1.76, 0.63, 20.67], [2.37, 3.07, 20.68], [5.87, 1.82, 22.73], [6.48, 4.26, 22.73], [3.81, 4.25, 22.74], [0.31, 1.8, 22.74], [7.92, 0.54, 24.81], [4.42, 2.98, 24.81], [1.76, 2.95, 24.84], [2.36, 0.51, 24.84], [5.87, 4.15, 26.87], [6.47, 1.7, 26.87], [0.29, 4.14, 26.9], [3.82, 1.69, 26.9], [0.29, 9.02, 2.04], [3.82, 6.58, 2.04], [5.87, 9.03, 2.07], [6.47, 6.59, 2.07], [1.76, 7.84, 4.1], [2.35, 5.4, 4.1], [4.42, 7.87, 4.13], [7.92, 5.42, 4.13], [0.3, 6.69, 6.2], [3.8, 9.13, 6.2], [6.47, 9.15, 6.21], [5.86, 6.7, 6.21], [2.37, 7.96, 8.27], [1.75, 5.53, 8.27], [7.91, 7.96, 8.26], [4.42, 5.53, 8.28], [0.31, 9.22, 10.35], [3.81, 6.8, 10.35], [6.47, 6.82, 10.38], [5.87, 9.26, 10.36], [2.42, 5.61, 12.41], [1.8, 8.06, 12.42], [7.93, 5.64, 12.44], [4.45, 8.1, 12.46], [5.8, 7.19, 14.47], [0.48, 6.92, 14.56], [3.74, 9.34, 14.47], [7.87, 10.49, 16.44], [7.93, 5.65, 16.5], [4.46, 8.09, 16.48], [2.36, 5.62, 16.54], [1.79, 8.07, 16.54], [6.48, 6.82, 18.55], [5.88, 9.26, 18.57], [3.82, 6.79, 18.59], [0.31, 9.23, 18.59], [7.92, 7.97, 20.66], [4.43, 5.53, 20.66], [1.75, 5.52, 20.67], [2.37, 7.96, 20.67], [5.87, 6.7, 22.73], [6.48, 9.15, 22.73], [3.8, 9.13, 22.74], [0.31, 6.69, 22.74], [7.92, 5.42, 24.81], [4.42, 7.87, 24.81], [1.76, 7.84, 24.84], [2.36, 5.4, 24.84], [5.87, 9.03, 26.87], [6.47, 6.59, 26.87], [0.29, 9.02, 26.9], [3.82, 6.58, 26.9], [7.84, 0.72, 12.61]], "top_of_the_easiest_route_A": [[5.16, 2.87, 0.0], [7.18, 0.42, 0.0], [1.04, 1.7, 1.98], [3.08, 4.14, 1.98], [1.04, 1.7, 26.96], [3.08, 4.14, 26.96], [5.16, 7.75, 0.0], [7.18, 5.31, 0.0], [1.04, 6.58, 1.98], [3.08, 9.02, 1.98], [1.04, 6.58, 26.96], [3.08, 9.02, 26.96], [2.46, 2.66, 0.0], [7.82, 2.87, 0.0], [4.52, 0.43, 0.0], [1.66, 0.22, 0.0], [2.46, 7.55, 0.0], [7.82, 7.75, 0.0], [4.52, 5.31, 0.0], [1.66, 5.1, 0.0], [5.14, 0.54, 4.13], [7.2, 2.98, 4.13], [3.09, 1.8, 6.17], [1.03, 4.24, 6.17], [5.14, 3.09, 8.28], [7.21, 0.64, 8.28], [3.08, 4.36, 10.34], [1.04, 1.9, 10.34], [7.18, 3.18, 12.48], [5.18, 0.74, 12.47], [3.07, 2.02, 14.48], [0.95, 4.43, 14.43], [7.18, 3.19, 16.46], [5.12, 0.73, 16.49], [3.06, 4.35, 18.58], [1.01, 1.91, 18.61], [5.14, 3.09, 20.66], [7.21, 0.65, 20.65], [1.03, 4.25, 22.77], [3.08, 1.8, 22.76], [5.14, 0.54, 24.81], [7.2, 2.98, 24.81], [5.14, 5.42, 4.13], [7.2, 7.86, 4.13], [3.09, 6.68, 6.17], [1.03, 9.13, 6.17], [5.14, 7.97, 8.28], [7.21, 5.52, 8.29], [3.09, 9.24, 10.33], [1.04, 6.78, 10.34], [7.19, 8.08, 12.49], [5.18, 5.64, 12.46], [3.07, 6.91, 14.51], [1.03, 9.36, 14.46], [7.17, 8.07, 16.46], [5.2, 5.64, 16.5], [3.08, 9.24, 18.62], [1.01, 6.82, 18.63], [5.13, 7.97, 20.65], [7.2, 5.54, 20.66], [1.02, 9.13, 22.77], [3.08, 6.69, 22.77], [5.14, 5.42, 24.81], [7.2, 7.87, 24.81], [0.29, 4.13, 2.04], [3.82, 1.69, 2.04], [5.87, 4.15, 2.07], [6.47, 1.7, 2.07], [1.76, 2.95, 4.09], [2.36, 0.51, 4.09], [4.42, 2.98, 4.13], [7.92, 0.54, 4.13], [0.32, 1.8, 6.19], [3.81, 4.24, 6.19], [6.48, 4.26, 6.2], [5.87, 1.82, 6.2], [2.37, 3.07, 8.26], [1.76, 0.63, 8.26], [7.92, 3.08, 8.26], [4.42, 0.64, 8.27], [0.34, 4.33, 10.26], [3.82, 1.91, 10.37], [6.44, 1.97, 10.31], [5.86, 4.39, 10.36], [2.37, 0.73, 12.41], [1.81, 3.16, 12.42], [4.38, 3.2, 12.49], [5.73, 2.23, 14.48], [0.41, 2.0, 14.46], [3.27, 4.53, 15.27], [6.56, 4.65, 14.47], [7.93, 0.74, 16.53], [4.5, 3.14, 16.64], [2.34, 0.75, 16.54], [1.66, 3.17, 16.54], [6.46, 1.93, 18.58], [5.88, 4.38, 18.6], [3.76, 1.91, 18.63], [0.33, 4.37, 18.58], [7.91, 3.1, 20.68], [4.43, 0.64, 20.68], [1.75, 0.63, 20.69], [2.36, 3.08, 20.67], [5.86, 1.82, 22.74], [6.47, 4.27, 22.74], [3.8, 4.25, 22.74], [0.3, 1.81, 22.74], [7.92, 0.54, 24.81], [4.42, 2.98, 24.81], [1.76, 2.96, 24.85], [2.35, 0.51, 24.85], [5.87, 4.15, 26.87], [6.47, 1.71, 26.87], [0.29, 4.14, 26.9], [3.82, 1.69, 26.9], [0.29, 9.02, 2.04], [3.82, 6.58, 2.04], [5.87, 9.03, 2.07], [6.47, 6.59, 2.07], [1.76, 7.84, 4.09], [2.36, 5.4, 4.09], [4.42, 7.87, 4.13], [7.92, 5.42, 4.12], [0.32, 6.69, 6.19], [3.81, 9.13, 6.2], [6.48, 9.14, 6.2], [5.87, 6.7, 6.2], [2.37, 7.96, 8.26], [1.77, 5.52, 8.25], [7.91, 7.96, 8.24], [4.43, 5.53, 8.26], [0.32, 9.22, 10.34], [3.82, 6.79, 10.34], [6.48, 6.82, 10.36], [5.88, 9.26, 10.35], [2.46, 5.59, 12.46], [1.78, 8.06, 12.42], [7.94, 5.63, 12.42], [4.41, 8.08, 12.44], [5.74, 7.06, 14.48], [0.49, 6.91, 14.62], [3.7, 9.35, 14.48], [6.44, 9.5, 14.52], [7.94, 5.64, 16.51], [4.36, 8.05, 16.52], [1.78, 8.07, 16.54], [6.46, 6.83, 18.58], [5.88, 9.26, 18.58], [3.76, 6.77, 18.56], [0.3, 9.24, 18.6], [7.92, 7.98, 20.67], [4.42, 5.53, 20.66], [1.75, 5.52, 20.68], [2.36, 7.96, 20.68], [5.86, 6.71, 22.74], [6.48, 9.15, 22.74], [3.8, 9.13, 22.75], [0.31, 6.69, 22.75], [7.92, 5.43, 24.81], [4.42, 7.87, 24.81], [1.76, 7.84, 24.85], [2.35, 5.4, 24.85], [5.87, 9.03, 26.87], [6.47, 6.59, 26.87], [0.29, 9.02, 26.9], [3.82, 6.58, 26.9], [7.95, 0.76, 12.44]]}, "run_times": ["search for forms and paths on the learned potential PET-MAD (167 atoms): 908 s on 16 vCPUs (Intel Xeon).", "r²SCAN relaxations of forms, paths and saddles in the DFT code, 18 runs (167 atoms): 15 to 137 s each on one H100.", "force constants on the learned potential PET-MAD, from which DFT's optimiser starts, 15 runs (167 atoms): 44 to 485 s each on 8 vCPUs (AMD EPYC, Intel Xeon).", "search for forms and paths on the learned potential PET-MAD, 12 runs (95 to 167 atoms): 3 to 323 s each on 8 vCPUs (AMD EPYC, Intel Xeon).", "r²SCAN single point, with a search for lower electronic states, in the DFT code, 16 runs (167 to 168 atoms): 33 to 48 s each on one H100.", "PBEsol stresses of the perfect crystal, for its lattice, in the DFT code (6 atoms): 76 s on 16 vCPUs (AMD EPYC).", "PBEsol single point, with a search for lower electronic states, in the DFT code, 4 runs (167 atoms): 21 to 22 s each on one H100.", "RPBE stresses of the perfect crystal, for its lattice, in the DFT code (6 atoms): 59 s on 16 vCPUs (AMD EPYC).", "RPBE single point, with a search for lower electronic states, in the DFT code, 4 runs (167 atoms): 20 to 21 s each on one H100.", "PBEsol single point, with a search for lower electronic states, in the DFT code (168 atoms): 18 s on one H200.", "RPBE single point, with a search for lower electronic states, in the DFT code (168 atoms): 17 s on one H200.", "r²SCAN relaxations of forms, paths and saddles in the DFT code, 9 runs (95 atoms): 106 to 539 s each on 8 vCPUs (AMD EPYC, AMD EPYC 9755).", "r²SCAN single point, with a search for lower electronic states, in the DFT code, 8 runs (95 to 96 atoms): 285 to 710 s each on 8 vCPUs (AMD EPYC, AMD EPYC 9755, Intel Xeon Platinum 8488C).", "PBEsol single point, with a search for lower electronic states, in the DFT code, 4 runs (95 to 96 atoms): 106 to 202 s each on 8 vCPUs (AMD EPYC, Intel Xeon).", "RPBE single point, with a search for lower electronic states, in the DFT code, 4 runs (95 to 96 atoms): 94 to 149 s each on 8 vCPUs (AMD EPYC, AMD EPYC 9755)."]}